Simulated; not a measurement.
{"film": "amorphous In–Ga–Zn oxide (In:Ga:Zn = 5:1:3)", "defect": "one added F", "series": "Added F atoms in amorphous In–Ga–Zn oxide (In:Ga:Zn = 5:1:3), from site to site", "method": "Plane-wave PAW DFT in our DFT code, at the one k-point (¼, ¼, ¼) and at the film's own fixed lattice. r²SCAN found the structures, with the middle of a smooth cutoff at 330 eV in the searches and then at 540 eV. HSE06, DD-PBE0 and HISS are single points at those structures, at 510 eV. DD-PBE0 has 1/ε∞ = 0.255 of exact exchange, by the film's calculated ε∞, and HISS is a double range-separated hybrid. An even number of electrons was relaxed without spin, and then tested for a lower magnetic state in r²SCAN, but not in the hybrids. \"HSE06, relaxed\" is no single point, but has each structure converged again in HSE06. At each charge DFT relaxed starting structures about the site. Where a first round of those gave a form of the wanted sort, with an even number of electrons, a learned potential proposed more. The lowest form of that sort was taken, which needn't be the lowest in the cell. Where hops were searched, it then settled, step by step, into any lower minimum that it reaches with its charge kept, either over less than 0.2 eV or, if that minimum is no hop away, by a way no higher than its lowest hop. The film wasn't annealed about it. Only the ion F⁻ was searched, between the film's atoms or in the place of an O that it pushes out. The first starts lay within about 3.5 Å of the chosen O, and were followed wherever they relaxed to. A hop moves the defect by over 1.5 Å, or changes which anions are bonded to each other. It keeps its charge all the way, and in r²SCAN has a barrier back of at least 0.15 eV. Ways on which the charge leaves for a band weren't aimed at, and don't count. A move of under 2.5 Å counts only if the ion both loses a metal and gains one. Changing places with an O was hardly searched. A hop may only cross the void that it's in, and leaving that can take several times as much, so the lowest doesn't show how mobile it is. A hop's barrier is r²SCAN's highest saddle over the start, with no zero-point energy or correction for images. Where it has several, those within 0.1 eV of that one were tested too, and some lower ones, as where its prefactor is large. Its rate adds the waiting time over any of them that lengthens the wait by a quarter or more in some method. An untested one may still be the slowest. A rate is along that one way, and counts no time in any minimum but the start. A hop's end may fall further. A single hop may be undone, so these aren't the activation energies of diffusion. Climbing-image nudged elastic bands (NEBs) ran towards the likeliest neighbouring minima. A saddle was sought at each hump, and any that converged was relaxed down both sides, until saddles, or NEBs with no hump, joined the two ends, or a few rounds had run. The lowest hops found are given, with each sort of end in turn. Rates are from harmonic transition-state theory with quantum modes and no thermal expansion, times Skodje and Truhlar's tunnelling factor for a parabolic barrier. A prefactor is one saddle's rate divided by exp(−barrier/kT), so it includes the zero-point energy, which the barrier leaves out. Every method's rate has r²SCAN's prefactor, in which any other mode within 15 cm⁻¹ of zero counts as 15. The modes are the whole cell's, at the lower cutoff. Structures and charges are r²SCAN's. A way that was still unjoined after a few rounds of NEBs was dropped, unless those put it under every joined hop, in which case more were run. In, Ga and Zn count as bonded to O, F or N within 2.65, 2.35 and 2.5 Å, and to Cl within 0.35 more. Two anions are bonded within 2.1 Å, or 2.3 with Cl. A metal's count of O leaves out an added O₂. Its bond to O is broken or made if it passes that length by 0.15 Å on both sides.", "film's_making": "The film is modelled by 6 cubic, periodic and stoichiometric cells of 168 atoms, with no surface and no hydrogen of their own. A learned potential cooled each from a melt, at 10 K/ps from 1,900 to 700 K, at no pressure. 2 more of this film's cells were dropped for beginning to crystallise. r²SCAN relaxed the cells to zero pressure, though a cube keeps a shear stress of about 1 GPa, and aged them: it put a vacancy (neutral, and +2) or a proton at each O, or a hydride beside each metal atom, relaxed, undid that and relaxed again, and kept any form that was over 0.04 eV lower with no O–O or metal–metal bond. A wider search can still find lower ones. A sputtered or ALD film isn't made so, and its structure may differ.", "known_errors": "At 14 sites of seven such defects in two compositions, r²SCAN's search was repeated with about twice the starts and paths. Two, of F and Cl in an O's place, found lower starts and hadn't ended. Of the others' 14 lowest barriers, eight stayed within 0.05 eV, and six fell, by 3 to 23%, so a lower hop is often missed. Converged again in cells four times as large, in r²SCAN at the lower cutoff, 13 barriers moved by 0.06 eV (root mean square; 4% of their mean), and one of them by about 20%. Another, which moves 26 atoms, didn't converge there. At the same structures, 94 r²SCAN barriers, none of them O₂'s, differed in VASP by 0.05 eV (root mean square; 4% of their mean), and the oxide ion's by 9%. Against the RPA at the same structures, 131 barriers of F, Cl, N₂ and the oxide ion differed by 8% in r²SCAN, 4% in HSE06, 5% in DD-PBE0 and 14% in HISS (root mean squares, over their mean of 1.3 eV). These defects' prefactors weren't tested, and nor was the harmonic approximation.", "lab_check": "We know of no measured barrier or rate that is surely this defect's, so these values are unchecked.", "cell": {"atoms": "In40 Ga8 Zn24 O96", "side_Å": 12.96, "film's_density_g/cm³": 6.31}, "site": "cell 3, site 164, an O that was chosen at random, apart from its cell's others", "charges": [{"charge": "−1", "start": {"it_is": "a fluoride ion", "its_anions": [{"atom": "F", "its_metals_(and_how_many_O_each_has)": "In at 2.16 Å (6 O), In at 2.16 Å (5 O), In at 2.40 Å (5 O)", "Bader_charge_e": -0.79}]}, "search": "21 relaxations at neighbouring places, 29 NEBs and 25 saddles, some of which may be the same", "hops": [{"hop": "F moves to another place", "its_move_Å": 5.06, "its_metals": {"kept": "none", "lost": "In3", "gained": "InZn2"}, "saddles_on_the_way": 1, "film's_change": {"furthest_move": "F by 5.06 Å", "move_over_0.5_Å": "1 F and 2 O", "bonds_broken": "1 In–O and 1 Zn–O", "bonds_made": "3 In–O"}, "saddle": {"its_unstable_mode_moves_most": "F", "its_anions": [{"atom": "F", "its_metals_(and_how_many_O_each_has)": "Ga at 1.96 Å (4 O), In at 2.06 Å (5 O), Zn at 2.47 Å (4 O)", "Bader_charge_e": -0.81}], "atoms_within_3.5_Å_of_the_moving_F_xyz": "F 0.00 0.00 0.00; Ga 0.42 -1.49 1.21; In -0.24 1.42 -1.48; O -0.42 -2.38 -0.19; Zn -0.37 1.46 1.95; O 0.03 2.51 0.36; O 2.19 -1.00 0.97; O -0.44 -0.51 2.52; O -0.01 -0.13 -2.92; O -2.40 1.16 -1.42; In 0.71 -2.18 -2.18; O 1.95 2.04 -1.69; In 2.94 0.74 1.69", "imaginary_wavenumber_cm⁻¹": 82}, "end": {"it_is": "a fluoride ion", "its_anions": [{"atom": "F", "its_metals_(and_how_many_O_each_has)": "Zn at 2.00 Å (4 O), In at 2.32 Å (6 O), Zn at 2.46 Å (4 O)", "Bader_charge_e": -0.8}]}, "end_over_the_start_eV": {"r²SCAN": 0.22, "HSE06": 0.22, "DD-PBE0": 0.23, "HISS": 0.33, "HSE06, relaxed": 0.22}, "barrier_eV": {"r²SCAN": 1.04, "HSE06": 1.01, "DD-PBE0": 1.02, "HISS": 1.1, "HSE06, relaxed": 1.01}, "barrier's_range_across_methods": {"eV": 0.09, "percent_of_their_mean": 9}, "zero-point_change_eV": 0.01, "rates": {"100 °C": {"prefactor_THz": 0.95, "log10_of_the_rate_per_second": {"r²SCAN": -2.1, "HSE06": -1.7, "DD-PBE0": -1.8, "HISS": -2.9, "HSE06, relaxed": -1.7}, "range_in_decades": 1.2}, "250 °C": {"prefactor_THz": 0.97, "log10_of_the_rate_per_second": {"r²SCAN": 2.0, "HSE06": 2.2, "DD-PBE0": 2.1, "HISS": 1.4, "HSE06, relaxed": 2.2}, "range_in_decades": 0.9}, "400 °C": {"prefactor_THz": 0.97, "log10_of_the_rate_per_second": {"r²SCAN": 4.2, "HSE06": 4.4, "DD-PBE0": 4.3, "HISS": 3.7, "HSE06, relaxed": 4.4}, "range_in_decades": 0.7}}}, {"hop": "F moves to another place", "its_move_Å": 2.71, "its_metals": {"kept": "In", "lost": "In2", "gained": "In2"}, "saddles_on_the_way": 1, "film's_change": {"furthest_move": "F by 2.71 Å", "move_over_0.5_Å": "1 F and 2 O", "bonds_broken": "1 In–O and 1 Zn–O", "bonds_made": "2 In–O"}, "saddle": {"its_unstable_mode_moves_most": "F", "its_anions": [{"atom": "F", "its_metals_(and_how_many_O_each_has)": "In at 2.15 Å (6 O), In at 2.21 Å (6 O)", "Bader_charge_e": -0.82}], "atoms_within_3.5_Å_of_the_moving_F_xyz": "F 0.00 0.00 0.00; In 0.47 1.53 -1.43; In -0.20 -1.60 1.51; O -1.21 0.12 2.23; O -1.23 -2.22 -0.31; O 0.71 2.43 0.49; O 1.76 -0.08 -1.99; O 1.50 -2.30 0.29; O -0.86 0.01 -2.66; In -0.45 1.98 2.22; In -2.42 -0.92 -1.64; In 2.91 -0.93 -0.54; O 3.12 0.19 1.25; Ga -2.92 -0.35 1.82; In 0.33 -3.21 -1.27", "imaginary_wavenumber_cm⁻¹": 81}, "end": {"it_is": "a fluoride ion", "its_anions": [{"atom": "F", "its_metals_(and_how_many_O_each_has)": "In at 2.19 Å (5 O), In at 2.29 Å (6 O), In at 2.32 Å (5 O)", "Bader_charge_e": -0.81}]}, "end_over_the_start_eV": {"r²SCAN": 1.11, "HSE06": 1.15, "DD-PBE0": 1.16, "HISS": 1.26, "HSE06, relaxed": 1.13}, "barrier_eV": {"r²SCAN": 1.26, "HSE06": 1.36, "DD-PBE0": 1.37, "HISS": 1.55, "HSE06, relaxed": 1.29}, "barrier's_range_across_methods": {"eV": 0.29, "percent_of_their_mean": 21}, "zero-point_change_eV": -0.04, "rates": {"100 °C": {"prefactor_THz": 110.0, "log10_of_the_rate_per_second": {"r²SCAN": -3.0, "HSE06": -4.3, "DD-PBE0": -4.4, "HISS": -6.9, "HSE06, relaxed": -3.4}, "range_in_decades": 3.9}, "250 °C": {"prefactor_THz": 97.0, "log10_of_the_rate_per_second": {"r²SCAN": 1.8, "HSE06": 0.9, "DD-PBE0": 0.8, "HISS": -1.0, "HSE06, relaxed": 1.6}, "range_in_decades": 2.8}, "400 °C": {"prefactor_THz": 93.0, "log10_of_the_rate_per_second": {"r²SCAN": 4.5, "HSE06": 3.8, "DD-PBE0": 3.7, "HISS": 2.3, "HSE06, relaxed": 4.3}, "range_in_decades": 2.2}}}], "barriers_of_the_other_hops_that_were_found,_in_r²SCAN_at_the_lower_cutoff_eV": [1.68, 1.8, 1.86, 1.94]}], "note_on_the_runs": "A run of rough relaxations has up to four, with the time of all and the steps of the longest.", "run_times": ["rough r²SCAN relaxations of a search, in our DFT code, 6 runs (169 atoms): 163 to 1,487 s each on 4 vCPUs (AMD EPYC, Intel Xeon).", "rough r²SCAN bands, with their saddles and descents, in our DFT code, 29 runs (169 atoms): 247 to 7,217 s each on 4 vCPUs (AMD EPYC, Intel Xeon).", "r²SCAN saddle search and single point, in our DFT code, 2 runs (169 atoms): 215 to 400 s each on 8 vCPUs (AMD EPYC, Intel Xeon).", "single points in HSE06, DD-PBE0, HISS, with the search for lower states, in our DFT code, 4 runs (169 atoms): 39 to 45 s each on one H100.", "HSE06 saddle search and single point, in our DFT code, 2 runs (169 atoms): 33 to 54 s each on one H100.", "r²SCAN relaxation and single point, in our DFT code, 2 runs (169 atoms): 158 to 621 s each on 8 vCPUs (AMD EPYC, Intel Xeon).", "HSE06 relaxation and single point, in our DFT code, 2 runs (169 atoms): 24 s each on one H100.", "the whole cell's rough r²SCAN force constants, by finite differences, in our DFT code, 3 runs (169 atoms): 205 to 213 s each on one H100."]}